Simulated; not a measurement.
{"property": "nucleation of a metal on a surface: a small cluster, flat against heaped", "metal": "Pd", "atoms": 5, "substrate": "Cu(100)", "series": ["Pd clusters on Cu(100), by the number of atoms", "Clusters of 5 atoms on Cu(100), by the metal", "Clusters of 5 Pd atoms, by the substrate"], "slab": "The slab was cut from the bulk crystal, and its lowest 32 atoms are held. Its cell has 80 atoms.", "method": "Plane-wave PAW DFT, with a dipole correction, a 3×3 k-mesh and 0.15 eV of Gaussian smearing, from which the energies are extrapolated to none. r²SCAN+rVV10 (cutoff 450 eV) chose the structures. RPBE (420 eV) and PBEsol (420 eV) relaxed those again wherever they give a value, with no wider search. Each of these has its own lattice constant. In the DFT code each final energy had a search for lower electronic states with collinear spins, which doesn't try every magnetic order. There is no spin–orbit, zero-point or thermal term, and no vibrations were calculated. The free atom is in each method's lowest state, which needn't be the real atom's.", "search": "The learned potentials PET-MAD-S v1.6.0 and PET-OMat-S v1.0.0 (with D3) relaxed 200 random, grown and altered starts, and any that split or came within 4.3 Å of its periodic image was dropped. r²SCAN+rVV10 at 450 eV on a 2×2 k-mesh shifted off Γ began to relax 14 of their low structures, and went on with 5, of which 3 had the full settings. A potential also chose some of the relaxations' steps, but every structure here ends on DFT's own forces (at most 0.06 eV/Å, or 0.08 in the other relaxed methods).", "definitions": "A cluster is heaped if an atom sits on top of others, or stands over 1.2 Å above one and clearly further from the slab, so an upright one counts. Any other is called flat, and can be tilted, puckered or even three-dimensional. Either may be a saddle. One under which a bond of the slab has parted counts apart, as reacted. Reactions, alloying and defects weren't searched for. But for their difference, the energies are of the lower of flat and heaped, and a positive binding is a gain.", "known_errors": "This method missed our own marks against measurements. In r²SCAN+rVV10, dimers' binding on metals had a median error of 47% (0.09 eV; always guessing the measured median gives 34%), too strong in 6 of 14, with the right sign in 10 of 11 changes over 0.1 eV. Lone atoms' binding, nearly all on metals, had a median error of 26% (0.53 eV; always guessing the measured median gives 15%), too strong in 21 of 26, with the right sign in 48 of 62 changes over 0.1 eV. Whether the flat cluster of six is the lower gave the observed wetting in 50 of 59 pairs, and wrongly said 'wets' in 9 and 'does not wet' in 0, while guessing that metals alone are wetted gets 50. No nitride, silica or passivated face was among these. A search of twice the effort from another seed, on 25 random pairs of this sort, ended over 0.1 eV lower for 8 of 129 structures and as much higher for 1 (by at most 1.2 eV, or 11% of that one's binding against free atoms). It found 6 forms that the first hadn't, and missed 3. With a denser mesh (and a metal one layer thicker) or a wider sheet, the binding per atom of 12 clusters of four against free atoms moved by at most 0.09 eV (2%). Heaped less flat moved by at most 0.11 eV (10% of its mean size), but for one case whose new search missed the lowest heap, by 2.0 eV.", "doubts": ["Bulk Pd is magnetic in r²SCAN+rVV10 and RPBE, which the real metal isn't.", "Some of these results are doubtful; see the notes after them."], "energies_eV": {"heaped less flat, for the whole cluster (positive if flat is lower)": {"r²SCAN+rVV10": 0.97, "RPBE": 0.66, "PBEsol": 0.83}, "binding per atom, against lone adatoms": {"r²SCAN+rVV10": 0.27, "RPBE": 0.16, "PBEsol": 0.29}, "binding of the last atom, against a lone adatom": {"r²SCAN+rVV10": 0.36, "RPBE": 0.21, "PBEsol": 0.37}, "energy per atom over the bulk metal": {"r²SCAN+rVV10": 0.19, "RPBE": 0.06, "PBEsol": 0.24}, "binding per atom, against free atoms": {"r²SCAN+rVV10": 4.25, "RPBE": 3.03, "PBEsol": 4.21}, "binding against two clusters, of 3 and 2 atoms": {"r²SCAN+rVV10": 0.5, "RPBE": 0.26, "PBEsol": 0.52}}, "agreement_on_the_sign": {"heaped less flat, for the whole cluster (positive if flat is lower)": "all 3 methods agree", "binding per atom, against lone adatoms": "all 3 methods agree"}, "reacted_over_the_lowest_intact_in_r²SCAN+rVV10_eV": -0.25, "structures_in_r²SCAN+rVV10": {"surface_cell_ang": [[10.07, 0.0], [0.0, 10.07]], "flat": {"shape": "planar", "raised_atoms": 0, "distances_between_neighbours_ang": [2.65, 2.65, 2.68, 2.69, 2.7], "each_atom's_nearest_in_the_slab_ang": ["Cu 2.50, Cu 2.51, Cu 2.55, Cu 2.58", "Cu 2.47, Cu 2.52, Cu 2.54, Cu 2.61", "Cu 2.47, Cu 2.53, Cu 2.53, Cu 2.56", "Cu 2.46, Cu 2.52, Cu 2.55, Cu 2.62", "Cu 2.47, Cu 2.48, Cu 2.54, Cu 2.56"], "heights_over_the_clean_slab's_highest_atom_but_H_ang": [1.8, 1.8, 1.79, 1.8, 1.77], "largest_move_of_a_slab_atom_but_H_ang": 0.1, "bader_charge_e": -1.08, "atoms'_Hirshfeld_moments_muB": [0.0, 0.0, 0.0, 0.0, 0.0], "moment_of_the_cell_muB": 0.0, "work_function_eV": 4.6, "binding_within_the_cluster_lifted_off_and_frozen_eV": 7.3, "binding_of_that_frozen_cluster_to_the_slab_eV": 13.95, "distance_to_its_periodic_image_ang": 4.8, "atoms_from_its_middle_ang": ["Pd 1.08 0.50 0.01", "Pd -1.60 0.61 0.01", "Pd -1.58 -2.09 0.00", "Pd 1.11 -2.16 0.01", "Pd 0.99 3.14 -0.02"], "nearest_slab_atoms_ang": ["Cu 2.32 -3.31 -1.79", "Cu -0.28 4.30 -1.79", "Cu -2.81 1.80 -1.78", "Cu -2.80 -3.31 -1.77", "Cu 2.31 4.31 -1.77", "Cu 2.34 1.79 -1.73", "Cu 2.34 -0.78 -1.75", "Cu -0.25 -3.34 -1.76", "Cu -0.27 1.80 -1.77", "Cu -2.83 -0.75 -1.74", "Cu -0.25 -0.77 -1.75"]}, "heaped": {"shape": "three-dimensional", "raised_atoms": 1, "distances_between_neighbours_ang": [2.65, 2.65, 2.65, 2.65, 2.74, 2.74, 2.74, 2.74], "each_atom's_nearest_in_the_slab_ang": ["Cu 2.46, Cu 2.52, Cu 2.52, Cu 2.57", "Cu 2.46, Cu 2.52, Cu 2.52, Cu 2.57", "Cu 2.46, Cu 2.52, Cu 2.52, Cu 2.57", "Cu 2.46, Cu 2.52, Cu 2.52, Cu 2.57", "Cu 3.50"], "heights_over_the_clean_slab's_highest_atom_but_H_ang": [1.77, 1.77, 1.77, 1.77, 3.57], "largest_move_of_a_slab_atom_but_H_ang": 0.09, "bader_charge_e": -0.86, "atoms'_Hirshfeld_moments_muB": [0.0, 0.0, 0.0, 0.0, 0.0], "moment_of_the_cell_muB": 0.0, "work_function_eV": 4.56, "binding_within_the_cluster_lifted_off_and_frozen_eV": 9.59, "binding_of_that_frozen_cluster_to_the_slab_eV": 10.69, "distance_to_its_periodic_image_ang": 7.3, "atoms_from_its_middle_ang": ["Pd -1.37 -1.37 -0.36", "Pd 1.37 1.37 -0.36", "Pd 1.37 -1.37 -0.36", "Pd -1.37 1.37 -0.36", "Pd 0.00 0.00 1.44"], "nearest_slab_atoms_ang": ["Cu 2.57 2.57 -2.13", "Cu 2.57 -2.57 -2.13", "Cu -2.57 2.57 -2.13", "Cu -2.57 -2.57 -2.13", "Cu 2.60 0.00 -2.08", "Cu -2.60 0.00 -2.08", "Cu 0.00 2.60 -2.08", "Cu 0.00 -2.60 -2.08", "Cu 0.00 0.00 -2.06"]}, "reacted": {"shape": "three-dimensional", "distances_between_neighbours_ang": [2.59, 2.62, 2.64, 2.64, 2.67], "each_atom's_nearest_in_the_slab_ang": ["Cu 2.59, Cu 2.59, Cu 2.62", "Cu 2.43, Cu 2.49, Cu 2.51, Cu 2.54, Cu 2.55", "Cu 2.47, Cu 2.48, Cu 2.54, Cu 2.54", "Cu 2.49, Cu 2.54, Cu 2.55, Cu 2.55, Cu 2.58, Cu 2.64", "Cu 2.49, Cu 2.53, Cu 2.59"], "heights_over_the_clean_slab's_highest_atom_but_H_ang": [1.92, 1.82, 1.78, 0.15, 1.87], "slab_bonds_parted": {"Cu–Cu": 10}, "largest_move_of_a_slab_atom_but_H_ang": 2.55, "bader_charge_e": -1.24, "atoms'_Hirshfeld_moments_muB": [0.0, 0.0, 0.0, 0.0, 0.0], "moment_of_the_cell_muB": 0.0, "work_function_eV": 4.68, "distance_to_its_periodic_image_ang": 4.9, "atoms_from_its_middle_ang": ["Pd -0.28 -0.27 0.42", "Pd -2.86 -0.24 0.31", "Pd -0.23 2.36 0.27", "Pd 1.02 -1.69 -1.36", "Pd 2.36 -0.15 0.36"], "nearest_slab_atoms_ang": ["Cu -5.29 -0.26 0.18", "Cu 1.06 3.49 -1.51", "Cu -1.53 3.54 -1.49", "Cu 1.01 -4.17 -1.51", "Cu -4.05 1.04 -1.47", "Cu 3.54 1.04 -1.47", "Cu -4.04 -1.60 -1.44", "Cu 1.03 1.00 -1.46", "Cu -1.54 1.02 -1.45", "Cu 3.56 -1.58 -1.43", "Cu -0.27 -2.83 -3.24", "Cu -1.55 -1.59 -1.41", "Cu 2.29 -2.83 -3.25", "Cu 2.27 -0.30 -3.22", "Cu -0.26 -0.31 -3.21"]}}, "lone_adatom": {"binding_against_the_free_atom_eV": {"r²SCAN+rVV10": 3.98, "RPBE": 2.87, "PBEsol": 3.92}, "in_r²SCAN+rVV10": {"each_atom's_nearest_in_the_slab_ang": ["Cu 2.46, Cu 2.46, Cu 2.47, Cu 2.47"], "heights_over_the_clean_slab's_highest_atom_but_H_ang": [1.68], "largest_move_of_a_slab_atom_but_H_ang": 0.06, "bader_charge_e": -0.28, "atoms'_Hirshfeld_moments_muB": [0.0], "moment_of_the_cell_muB": 0.0, "work_function_eV": 4.47}}, "free_atom's_unpaired_electrons": {"r²SCAN+rVV10": 0.0, "RPBE": 0.0, "PBEsol": 0.0}, "bulk_metal_cohesive_energy_eV": {"r²SCAN+rVV10": 4.44, "RPBE": 3.09, "PBEsol": 4.44}, "clean_slab_in_r²SCAN+rVV10": {"work_function_eV": 4.6}, "other_runs": "Those of the lone adatom, the clean slab and the other references are in this pair's record of two atoms, and each smaller cluster's in its own.", "notes_on_the_results": {"doubts": ["With 4 and 5 Pd a learned potential gave a lower structure that came too near its periodic image, such as an endless chain, so a larger cell may hold a lower and longer shape.", "With 5 Pd a reacted structure lies lower in r²SCAN+rVV10, so the intact ones that the energies use are only metastable."]}, "run_times": ["search for a cluster's structures on the learned potential PET-MAD-S v1.6.0 (85 atoms): 699 s on 8 vCPUs (AMD EPYC).", "search for a cluster's structures on the learned potential PET-OMat-S v1.0.0 (85 atoms): 346 s on 8 vCPUs (AMD EPYC).", "r²SCAN+rVV10 points of a first look at a cluster (first steps chosen on PET-MAD-S v1.6.0, corrected to them), in the DFT code, 6 runs (85 atoms): 104 to 255 s each on 8 vCPUs (AMD EPYC, AMD EPYC 9755, Intel Xeon).", "r²SCAN+rVV10 points of a first look at a cluster (first steps chosen on PET-OMat-S v1.0.0, corrected to them), in the DFT code, 8 runs (85 atoms): 141 to 293 s each on 8 vCPUs (AMD EPYC 9755, Intel Xeon).", "r²SCAN+rVV10 points that relax a cluster, with the search for lower states (first steps chosen on PET-MAD-S v1.6.0, corrected to them), in the DFT code, 2 runs (85 atoms): 597 to 1,303 s each on 16 vCPUs (Intel Xeon).", "r²SCAN+rVV10 points that relax a cluster, with the search for lower states (first steps chosen on PET-OMat-S v1.0.0, corrected to them), in the DFT code (85 atoms): 1,030 s on 16 vCPUs (Intel Xeon).", "RPBE points that relax a cluster, with the search for lower states (first steps chosen on PET-MAD-S v1.6.0, corrected to them), in the DFT code, 2 runs (85 atoms): 503 to 569 s each on 16 vCPUs (Intel Xeon).", "PBEsol points that relax a cluster, with the search for lower states (first steps chosen on PET-MAD-S v1.6.0, corrected to them), in the DFT code, 2 runs (85 atoms): 826 to 1,084 s each on 16 vCPUs (Intel Xeon, Intel Xeon Platinum 8259CL).", "r²SCAN+rVV10 single points of a cluster lifted off its slab, with the search for lower states, in the DFT code, 2 runs (5 atoms): 172 to 320 s each on 8 vCPUs (AMD EPYC 9755)."]}